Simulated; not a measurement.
{"series": "Fe clusters on monolayer h-BN", "what_changes": "the number of atoms", "about": "These values are gathered from the members' own records, and the series may have further members that aren't given here. A pair of members is compared in the methods that have both. The methods disagree on it if two put it in opposite orders, each by more than any stated margin, and it's otherwise too close to tell if one is within that margin. Signs are counted likewise. A percentage is null where the mean size is within the margin. Agreement between methods doesn't show that they're right.", "quantities": [{"quantity": "heaped less flat, for the whole cluster (positive if flat is lower), in eV", "methods_and_checks": ["Slab DFT in our DFT code, on the lowest flat and heaped clusters that a search with learned potentials and DFT found. Each semilocal method relaxed those, and any hybrid's or VASP's values are single points. A positive binding is a gain. One that breaks or much stretches a bond of the slab counts as reacted, and is used only where no other was found, or where most clusters react. A cluster is heaped if an atom sits on top of others, or stands over 1.2 Å above one and clearly further from the slab, so an upright one counts. Any other is called flat, and can be tilted, puckered or even three-dimensional. Either may be a saddle. This method missed our own marks against measurements. In r²SCAN+rVV10, dimers' binding on metals had a median error of 47% (0.09 eV; always guessing the measured median gives 34%), too strong in 6 of 14, with the right sign in 10 of 11 changes over 0.1 eV. Lone atoms' binding, nearly all on metals, had a median error of 26% (0.53 eV; always guessing the measured median gives 15%), too strong in 21 of 26, with the right sign in 48 of 62 changes over 0.1 eV. Whether the flat cluster of six is the lower gave the observed wetting in 50 of 59 pairs, and wrongly said 'wets' in 9 and 'does not wet' in 0, while guessing that metals alone are wetted gets 50. No nitride, silica or passivated face was among these. The search can miss a form's lowest cluster, and the slab, its mesh or a sheet's cell can be too small. A search of twice the effort from another seed, on 25 random pairs whose surface mostly stays intact, ended over 0.1 eV lower for 8 of 129 structures and as much higher for 1 (by at most 1.2 eV, or 11% of that one's binding against free atoms). It found 6 forms that the first hadn't, and missed 3. With a denser mesh (and a metal one layer thicker) or a wider sheet, the binding per atom of 12 clusters of four against free atoms moved by at most 0.09 eV (2%). Heaped less flat moved by at most 0.11 eV (10% of its mean size), but for one case whose new search missed the lowest heap, by 2.0 eV."], "members": [{"member": "2 atoms", "note": "In PBEsol its lone adatom is another, from a wider search. Its own record lists doubts.", "r²SCAN+rVV10": -0.07, "PBEsol": 0.05, "rev-vdW-DF2": -0.05, "HSE06+D3(BJ)": -0.19}, {"member": "3 atoms", "note": "In PBEsol its lone adatom is another, from a wider search. Its own record lists doubts.", "r²SCAN+rVV10": 0.16, "PBEsol": 0.71, "rev-vdW-DF2": 0.17}, {"member": "4 atoms", "note": "Its flat form's atoms differ in height by 0.9 Å, so that form isn't a level layer. In PBEsol its lone adatom is another, from a wider search. Its own record lists doubts.", "r²SCAN+rVV10": -0.65, "PBEsol": -0.02, "rev-vdW-DF2": -0.13, "HSE06+D3(BJ)": -0.62}, {"member": "5 atoms", "note": "In PBEsol its lone adatom is another, from a wider search. Its own record lists doubts.", "r²SCAN+rVV10": -1.27, "PBEsol": -0.89, "rev-vdW-DF2": -1.2}, {"member": "6 atoms", "note": "In PBEsol its lone adatom is another, from a wider search. Its own record lists doubts.", "r²SCAN+rVV10": -2.21, "PBEsol": -1.82, "rev-vdW-DF2": -1.87, "HSE06+D3(BJ)": -1.66}], "agreement": {"margin": 0.05, "all methods": {"on_each_member's_sign": {"agree": 3, "disagree": 0, "too_close_to_tell": 2}, "on_each_pair's_order": {"agree": 10, "disagree": 0}}, "PBEsol against r²SCAN+rVV10": {"on_each_member's_sign": {"agree": 3, "disagree": 0, "too_close_to_tell": 2}, "on_each_pair's_order": {"agree": 10, "disagree": 0}, "mean_difference": 0.414, "mean_absolute_difference_as_percent_of_the_mean_size": 47.5, "mean_absolute_difference_in_changes_between_members_as_percent_of_their_mean_size": 20.0}, "rev-vdW-DF2 against r²SCAN+rVV10": {"on_each_member's_sign": {"agree": 4, "disagree": 0, "too_close_to_tell": 1}, "on_each_pair's_order": {"agree": 10, "disagree": 0}, "mean_difference": 0.192, "mean_absolute_difference_as_percent_of_the_mean_size": 22.0, "mean_absolute_difference_in_changes_between_members_as_percent_of_their_mean_size": 22.6}, "HSE06+D3(BJ) against r²SCAN+rVV10": {"on_each_member's_sign": {"agree": 3, "disagree": 0}, "on_each_pair's_order": {"agree": 3, "disagree": 0}, "mean_difference": 0.153, "mean_absolute_difference_as_percent_of_the_mean_size": 23.9, "mean_absolute_difference_in_changes_between_members_as_percent_of_their_mean_size": 31.3}}}, {"quantity": "binding of the last atom, against a lone adatom, in eV", "methods_and_checks": ["Slab DFT in our DFT code, on the lowest flat and heaped clusters that a search with learned potentials and DFT found. Each semilocal method relaxed those, and any hybrid's or VASP's values are single points. A positive binding is a gain. One that breaks or much stretches a bond of the slab counts as reacted, and is used only where no other was found, or where most clusters react. A cluster is heaped if an atom sits on top of others, or stands over 1.2 Å above one and clearly further from the slab, so an upright one counts. Any other is called flat, and can be tilted, puckered or even three-dimensional. Either may be a saddle. This method missed our own marks against measurements. In r²SCAN+rVV10, dimers' binding on metals had a median error of 47% (0.09 eV; always guessing the measured median gives 34%), too strong in 6 of 14, with the right sign in 10 of 11 changes over 0.1 eV. Lone atoms' binding, nearly all on metals, had a median error of 26% (0.53 eV; always guessing the measured median gives 15%), too strong in 21 of 26, with the right sign in 48 of 62 changes over 0.1 eV. Whether the flat cluster of six is the lower gave the observed wetting in 50 of 59 pairs, and wrongly said 'wets' in 9 and 'does not wet' in 0, while guessing that metals alone are wetted gets 50. No nitride, silica or passivated face was among these. The search can miss a form's lowest cluster, and the slab, its mesh or a sheet's cell can be too small. A search of twice the effort from another seed, on 25 random pairs whose surface mostly stays intact, ended over 0.1 eV lower for 8 of 129 structures and as much higher for 1 (by at most 1.2 eV, or 11% of that one's binding against free atoms). It found 6 forms that the first hadn't, and missed 3. With a denser mesh (and a metal one layer thicker) or a wider sheet, the binding per atom of 12 clusters of four against free atoms moved by at most 0.09 eV (2%). Heaped less flat moved by at most 0.11 eV (10% of its mean size), but for one case whose new search missed the lowest heap, by 2.0 eV."], "members": [{"member": "2 atoms", "note": "In PBEsol its lone adatom is another, from a wider search. Its own record lists doubts.", "r²SCAN+rVV10": 1.64, "PBEsol": 2.63, "HSE06+D3(BJ)": 1.07}, {"member": "3 atoms", "note": "In PBEsol its lone adatom is another, from a wider search. Its own record lists doubts.", "r²SCAN+rVV10": 2.42, "PBEsol": 3.22}, {"member": "4 atoms", "note": "Its flat form's atoms differ in height by 0.9 Å, so that form isn't a level layer. In PBEsol its lone adatom is another, from a wider search. Its own record lists doubts.", "r²SCAN+rVV10": 2.85, "PBEsol": 2.66}, {"member": "5 atoms", "note": "In PBEsol its lone adatom is another, from a wider search. Its own record lists doubts.", "r²SCAN+rVV10": 3.02, "PBEsol": 3.72}, {"member": "6 atoms", "note": "In PBEsol its lone adatom is another, from a wider search. Its own record lists doubts.", "r²SCAN+rVV10": 3.17, "PBEsol": 3.98}]}, {"quantity": "energy per atom over the bulk metal, in eV", "methods_and_checks": ["Slab DFT in our DFT code, on the lowest flat and heaped clusters that a search with learned potentials and DFT found. Each semilocal method relaxed those, and any hybrid's or VASP's values are single points. A positive binding is a gain. One that breaks or much stretches a bond of the slab counts as reacted, and is used only where no other was found, or where most clusters react. A cluster is heaped if an atom sits on top of others, or stands over 1.2 Å above one and clearly further from the slab, so an upright one counts. Any other is called flat, and can be tilted, puckered or even three-dimensional. Either may be a saddle. This method missed our own marks against measurements. In r²SCAN+rVV10, dimers' binding on metals had a median error of 47% (0.09 eV; always guessing the measured median gives 34%), too strong in 6 of 14, with the right sign in 10 of 11 changes over 0.1 eV. Lone atoms' binding, nearly all on metals, had a median error of 26% (0.53 eV; always guessing the measured median gives 15%), too strong in 21 of 26, with the right sign in 48 of 62 changes over 0.1 eV. Whether the flat cluster of six is the lower gave the observed wetting in 50 of 59 pairs, and wrongly said 'wets' in 9 and 'does not wet' in 0, while guessing that metals alone are wetted gets 50. No nitride, silica or passivated face was among these. The search can miss a form's lowest cluster, and the slab, its mesh or a sheet's cell can be too small. A search of twice the effort from another seed, on 25 random pairs whose surface mostly stays intact, ended over 0.1 eV lower for 8 of 129 structures and as much higher for 1 (by at most 1.2 eV, or 11% of that one's binding against free atoms). It found 6 forms that the first hadn't, and missed 3. With a denser mesh (and a metal one layer thicker) or a wider sheet, the binding per atom of 12 clusters of four against free atoms moved by at most 0.09 eV (2%). Heaped less flat moved by at most 0.11 eV (10% of its mean size), but for one case whose new search missed the lowest heap, by 2.0 eV."], "members": [{"member": "2 atoms", "note": "In PBEsol its lone adatom is another, from a wider search. Its own record lists doubts.", "r²SCAN+rVV10": 3.68, "PBEsol": 3.77, "rev-vdW-DF2": 3.48}, {"member": "3 atoms", "note": "In PBEsol its lone adatom is another, from a wider search. Its own record lists doubts.", "r²SCAN+rVV10": 3.15, "PBEsol": 3.14, "rev-vdW-DF2": 3.03}, {"member": "4 atoms", "note": "Its flat form's atoms differ in height by 0.9 Å, so that form isn't a level layer. In PBEsol its lone adatom is another, from a wider search. Its own record lists doubts.", "r²SCAN+rVV10": 2.77, "PBEsol": 2.96, "rev-vdW-DF2": 2.75}, {"member": "5 atoms", "note": "In PBEsol its lone adatom is another, from a wider search. Its own record lists doubts.", "PBEsol": 2.64, "rev-vdW-DF2": 2.44}, {"member": "6 atoms", "note": "In PBEsol its lone adatom is another, from a wider search. Its own record lists doubts.", "r²SCAN+rVV10": 2.32, "PBEsol": 2.39, "rev-vdW-DF2": 2.23}]}]}